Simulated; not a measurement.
{"formula": "AgSb2", "space_group": "P2_1/c", "property": "orbital make-up of the electronic states", "method": {"name": "r²SCAN+rVV10, with Löwdin's projections of the states", "program": "our DFT code", "known_error": "In our tests on 61 crystals, our DFT code and VASP agreed within 0.05 eV on a centre and 1 point on a share nine times in ten, but another choice of orbitals often changes a share by 10 to 60% of itself, and typically moves a centre by 0.1 eV, or by 0.3 for an early metal's d and 0.7 for a metal's p."}, "notes": ["Our DFT code projects the states on free atoms' orbitals, made orthogonal by Löwdin's method, and our own script averages over energy, so counts and shares are approximate.", "A shell's centre is the mean energy of the middle 80% of its filled states, over all its element's atoms, and its marks are the means around their 10% and 90% points. Its count includes its share of the bonds, so a formally empty shell has one too.", "Energies are from the valence-band top, and states are counted down to −12 eV, or −17 for Sb 5s and Sb 5p. A shell may have gaps between its marks, so its centre is a mean and needn't be a level. Weight in a distant band can pull a mark far out, and the centre too.", "The shares of the highest filled and the lowest empty state are means over any states that are degenerate with them. Those within 0.3 eV can differ, since a flatter band nearby can outweigh that state.", "The rest of the states lies in shells that aren't named, such as most elements' outer s, or in no orbital, as between the atoms. Most metals' empty p shells aren't projected on, so their neighbours' counts and shares take in part of that weight.", "These states are calculated without spin–orbit coupling, which would split Sb 5p.", "The remaining notes are on the crystal's structure and ground state.", "Without spin–orbit coupling, a narrow gap in r²SCAN+rVV10 of a compound of Sb, Te, Hg or Tl can be too wide as well as too narrow."], "caution": "The crystal's structure or ground state is in some doubt; see the notes after the results.", "structure": {"cell": {"a": 6.897, "b": 5.956, "c": 9.234, "beta": 112.36}, "sites": [["Ag", "4e", 0.1472, -0.0005, 0.4298], ["Sb", "4e", 0.2203, 0.2164, 0.1953], ["Sb", "4e", 0.3973, 0.6355, 0.575]], "relaxed_in": "r²SCAN+rVV10", "starting_structure": "a guess, made by putting other elements into another crystal's structure, and relaxing or resizing it with learned potentials"}, "values": {"filled_shells": {"Ag 4d": {"electrons_per_atom": 9.9, "centre_eV": -4.56, "lower_mark_eV": -5.3, "upper_mark_eV": -3.3}, "Sb 5s": {"electrons_per_atom": 1.7, "centre_eV": -9.38, "lower_mark_eV": -11.7, "upper_mark_eV": -4.2}, "Sb 5p": {"electrons_per_atom": 3.4, "centre_eV": -2.99, "lower_mark_eV": -6.9, "upper_mark_eV": -0.8}}, "shares_within_0.3_eV_of_the_valence_band_top_percent": {"Sb 5p": 76, "Ag 4d": 11, "Sb 5s": 6, "the rest": 7}, "shares_within_0.3_eV_of_the_conduction_band_bottom_percent": {"Sb 5p": 64, "Sb 5s": 19, "Ag 4d": 3, "the rest": 14}, "shares_of_the_highest_filled_state_percent": {"Sb 5p": 75, "Ag 4d": 10, "Sb 5s": 9, "the rest": 6}, "shares_of_the_lowest_empty_state_percent": {"Sb 5p": 56, "Sb 5s": 25, "Ag 4d": 3, "the rest": 16}}, "ground_state": {"method": "r²SCAN+rVV10", "program": "our DFT code", "energy_above_hull_meV_per_atom": 90, "magnetic_order": "none"}, "notes_on_the_results": {"notes": ["The remaining notes are on the crystal's structure and ground state.", "Learned potentials relaxed some other structures of this formula and put them higher, and DFT didn't calculate them, so one may still be lower."]}, "run_times": {"this_property": ["Our DFT code, r²SCAN+rVV10 single point with density of states (12 atoms, 100 k-points, 630-point k-mesh for the density of states): 81 s on 16 vCPUs (Intel Xeon)."]}}